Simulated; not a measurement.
{"material": "Fm-3m BaSe(100) on P-3m1 Li₂CeN₂(10-11)", "family": "junctions of semiconductors and insulators", "design": {"substrate": "Li2CeN2", "film": "BaSe", "fit": 1}, "method": "One abrupt interface between two stoichiometric slabs in vacuum, at 0 K, with the film strained to the substrate. Indices are on the axes of each space group's standard setting. Each crystal was relaxed beforehand in r²SCAN+rVV10 in VASP. The learned potential PET-MAD ranked its faces and endings, and with D3 chose the arrangement, and but for magnetic metals and some other magnets set the film's thinning and inner displacements and each slab's far face, which DFT holds as they are. r²SCAN+rVV10 in our DFT code (PAW, 480 eV, dipole correction) relaxed up to 6 Å on each side of the interface, and the same atoms of each slab alone, for up to three pairs of endings. The values are those of the pair with the highest work of separation less the cost of its two cuts, which is the potential's less what the bare slabs gain in DFT. Band edges are those of the unstrained bulk crystals in HSE06, plus any spin–orbit shift from r²SCAN in VASP, lined up by the atoms' potentials in each slab's middle, and followed to the interface along any field there.", "check_against_measurements": {"summary": "The valence offsets were compared with published measurements on 103 pairs, whatever face was measured, and the conduction offsets on 40, many of them derived from measured gaps. They were 0.91 and 0.93 eV off (root mean square). Half of the valence offsets were within 0.38 eV, but 19 missed by over 1 eV, and the worst by 3.9 eV. Sorted afterwards, those with a face that is said to be made neutral by a partly filled plane, or with a warning of a field, did no better than predicting no change, and those with a gap of over 6 eV were about 1.2 eV off. The work and the dipole are unchecked. About a fifth of the library was added after this comparison: most of its magnets, ordered alloys and semimetals, every crystal of over 24 atoms, and those with Pr, Nd or a noble gas.", "properties": {"valence offset": {"bar": "missed, with a mean error in a change of 0.92 eV, against a bar of 0.35 and 1.76 for predicting no change", "least_change_taken_as_resolved": "0.95 eV"}, "conduction offset": {"bar": "missed, with a mean error in a change of 0.70 eV, against a bar of 0.35 and 1.42 for predicting no change", "least_change_taken_as_resolved": "0.95 eV"}}}, "known_limit": "Our DFT code often warns that a k-mesh, which is shifted off Γ, lacks the crystal's symmetry. For 107 bulk crystals with that warning, the HSE06 gaps were within 0.1 eV of VASP's. Its effect on the slabs is untested.", "warnings": ["Nothing tests how far the two crystals would react in time, or whether this interface could be grown. Other faces, endings or oxygen contents can give very different values."], "substrate": {"formula": "Li2CeN2", "space_group": "P-3m1", "lattice_lengths_A": [3.569, 3.569, 5.428], "face": "(10-11)", "cells_in_the_ending": 1, "outer_planes_before_relaxing": "Li, CeN at 0.6 Å, N at 1.0 Å, Li at 1.5 Å", "on_the_relaxed_bare_face": "each element's outermost atom lies at a depth of 0.0 Å for Li, 0.5 Å for N and 0.6 Å for Ce", "hse06_gap_eV": 2.68, "r2scan_rvv10_gap_without_spin_orbit_coupling_eV": 1.44, "spin_orbit_coupling_included": true, "bare_ionisation_energy_eV": 3.83, "bare_electron_affinity_eV": 1.16}, "film": {"formula": "BaSe", "space_group": "Fm-3m", "lattice_lengths_A": [6.609, 6.609, 6.609], "face": "(100)", "cells_in_the_ending": 1, "outer_planes_before_relaxing": "BaSe, BaSe at 3.3 Å", "on_the_relaxed_bare_face": "each element's outermost atom lies at a depth of 0.0 Å for Se and 0.0 Å for Ba", "note": "The lattice lengths are the unstrained crystal's, and the bare levels the strained film's.", "hse06_gap_eV": 2.67, "r2scan_rvv10_gap_without_spin_orbit_coupling_eV": 2.31, "spin_orbit_coupling_included": true, "bare_ionisation_energy_eV": 4.8, "bare_electron_affinity_eV": 2.14}, "fit": "3 cells of BaSe(100) on 3 of Li₂CeN₂(10-11), with [001] along [2-1-1-3], in 66.9 Å² and 171 atoms; the film is strained by +4.3% and −2.1% in the plane and −0.1% along its normal", "values": {"valence_offset_eV": -0.77, "conduction_offset_eV": -0.79, "work_of_separation_J_per_m2": 0.53, "shortest_distance_across_A": 2.58, "interface_dipole_eV": 0.2, "alignment": "staggered (type II), with the lower conduction edge in BaSe and the higher valence edge in Li₂CeN₂"}, "standard_errors": {}, "definitions": {"valence_offset_eV": "The film's valence edge less the substrate's.", "conduction_offset_eV": "The film's conduction edge less the substrate's.", "work_of_separation_J_per_m2": "The energy to part the interface into two relaxed slabs, with the film still strained.", "shortest_distance_across_A": "The shortest distance between an atom of the substrate and one of the film.", "interface_dipole_eV": "How far joining raises the film's levels against the substrate's, from where a common vacuum level puts them."}, "search": ["the learned potential PET-MAD, with D3's dispersion, relaxed 32 placings, and has a work of separation of 0.73 J/m² for this one", "Li₂CeN₂ ends, before relaxing and in one cell of its face, in Li, CeN at 0.6 Å, N at 1.0 Å, Li at 1.5 Å", "BaSe ends, before relaxing and in one cell of its face, in BaSe, BaSe at 3.3 Å"], "other_endings": [], "bonding": "shortest distance across 2.58 Å (Se–Li, the film's atom first); contacts within 1.17 times their covalent radii and 0.7 Å of both atoms' shortest: Se–Li 3.0 per nm² at 2.58–2.59 Å, Ba–N 1.5 per nm² at 3.02 Å, Ba–Li 1.5 per nm² at 3.07 Å, Se–Ce 1.5 per nm² at 3.33 Å, Ba–Ce 4.5 per nm² at 3.68–3.93 Å", "structure": {"cell_A": [[1.785, 6.247, 0.0], [-10.708, 0.0, 0.0], [0.0, 0.0, 56.0]], "symbols": "Li N Ce N Li Li N Ce N Li Li N Ce N Li Li N Ce N Li Li N Ce N Li Li N Ce N Li Li N Ce N Li Li N Ce N Li Li N Ce N Li Li N Ce N Li Li N Ce N Li Li N Ce N Li Li N Ce N Li Li N Ce N Li Li N Ce N Li Li N Ce N Li Li N Ce N Li Li N Ce N Li Li N Ce N Li Li N Ce N Li Li N Ce N Li Li N Ce N Li Li N Ce N Li Li N Ce N Li Li N Ce N Li Li N Ce N Li Li N Ce N Li Ba Se Ba Se Ba Se Ba Se Ba Se Ba Se Ba Se Ba Se Ba Se Ba Se Ba Se Ba Se Ba Se Ba Se Ba Se Ba Se Ba Se Ba Se", "substrate_atoms": 135, "positions_from_the_learned_potential_A": [[-5.36, 3.63, 7.18], [-7.14, 5.0, 7.7], [-7.13, 0.22, 7.82], [-5.36, 1.85, 8.16], [-7.14, 3.19, 8.62], [-7.14, 5.16, 9.8], [-7.13, 0.21, 10.19], [-5.35, 1.8, 10.49], [-7.14, 3.4, 10.79], [-5.35, 4.7, 11.2], [-7.14, 0.43, 12.41], [-5.35, 1.73, 12.86], [-7.14, 3.32, 13.14], [-5.35, 4.9, 13.43], [-7.14, 6.2, 13.87], [-5.35, 1.96, 15.1], [-7.14, 3.26, 15.54], [-5.35, 4.85, 15.83], [-5.35, 0.18, 16.11], [-7.14, 1.48, 16.56], [-7.14, 3.49, 17.78], [-5.35, 4.79, 18.23], [-5.35, 0.13, 18.51], [-7.14, 1.71, 18.8], [-5.35, 3.01, 19.24], [-5.35, 5.02, 20.47], [-5.35, 0.08, 20.92], [-7.14, 1.66, 21.2], [-5.35, 3.24, 21.48], [-7.14, 4.54, 21.93], [-5.35, 0.31, 23.16], [-7.14, 1.6, 23.6], [-5.35, 3.19, 23.89], [-7.14, 4.77, 24.17], [-5.35, 6.07, 24.62], [-7.13, 1.82, 25.84], [-5.35, 3.1, 26.23], [-7.15, 4.74, 26.53], [-7.14, 0.07, 26.86], [-5.31, 1.32, 27.2], [-5.56, 3.3, 28.36], [-7.15, 4.69, 28.75], [-7.1, 0.05, 29.18], [-5.3, 1.52, 29.22], [-7.2, 3.16, 30.01], [-1.79, 3.63, 7.18], [-3.57, 5.0, 7.7], [-3.56, 0.22, 7.82], [-1.79, 1.85, 8.16], [-3.57, 3.19, 8.62], [-3.57, 5.16, 9.8], [-3.57, 0.21, 10.19], [-1.78, 1.8, 10.49], [-3.57, 3.4, 10.79], [-1.78, 4.7, 11.2], [-3.57, 0.43, 12.41], [-1.78, 1.73, 12.86], [-3.57, 3.32, 13.14], [-1.78, 4.9, 13.43], [-3.57, 6.2, 13.87], [-1.78, 1.96, 15.1], [-3.57, 3.26, 15.54], [-1.78, 4.85, 15.83], [-1.78, 0.18, 16.11], [-3.57, 1.48, 16.56], [-3.57, 3.49, 17.78], [-1.78, 4.79, 18.23], [-1.78, 0.13, 18.51], [-3.57, 1.71, 18.8], [-1.78, 3.01, 19.24], [-1.78, 5.02, 20.47], [-1.78, 0.08, 20.92], [-3.57, 1.66, 21.2], [-1.78, 3.24, 21.48], [-3.57, 4.54, 21.93], [-1.78, 0.31, 23.16], [-3.57, 1.6, 23.6], [-1.78, 3.19, 23.89], [-3.57, 4.77, 24.17], [-1.78, 6.07, 24.62], [-3.56, 1.79, 25.8], [-1.77, 3.08, 26.26], [-3.56, 4.69, 26.55], [-1.78, 6.24, 26.82], [-1.84, 1.28, 27.23], [-1.54, 3.23, 28.44], [-3.6, 4.6, 28.84], [-1.83, 6.17, 29.29], [-1.9, 1.4, 29.26], [-3.57, 2.66, 29.1], [-8.93, 3.63, 7.18], [-0.0, 5.0, 7.7], [0.01, 0.22, 7.82], [-8.93, 1.85, 8.16], [-0.0, 3.19, 8.62], [0.0, 5.16, 9.8], [0.0, 0.21, 10.19], [-8.92, 1.8, 10.49], [-0.0, 3.4, 10.79], [-8.92, 4.7, 11.2], [-0.0, 0.43, 12.41], [-8.92, 1.73, 12.86], [0.0, 3.32, 13.14], [-8.92, 4.9, 13.43], [0.0, 6.2, 13.87], [-8.92, 1.96, 15.1], [0.0, 3.26, 15.54], [-8.92, 4.85, 15.83], [-8.92, 0.18, 16.11], [0.0, 1.48, 16.56], [-0.0, 3.49, 17.78], [-8.92, 4.79, 18.23], [-8.92, 0.13, 18.51], [-0.0, 1.71, 18.8], [-8.92, 3.01, 19.24], [-8.92, 5.02, 20.47], [-8.92, 0.08, 20.92], [0.0, 1.66, 21.2], [-8.92, 3.24, 21.48], [0.0, 4.54, 21.93], [-8.92, 0.31, 23.16], [0.0, 1.6, 23.6], [-8.92, 3.19, 23.89], [-0.0, 4.77, 24.17], [-8.92, 6.07, 24.62], [-0.02, 1.82, 25.86], [-8.94, 3.11, 26.25], [-0.0, 4.7, 26.56], [-0.02, 0.06, 26.88], [-8.92, 1.35, 27.24], [-8.94, 3.29, 28.45], [0.04, 4.59, 28.96], [-0.0, 0.02, 29.22], [-8.88, 1.51, 29.49], [0.09, 2.84, 30.1], [-7.28, 4.26, 48.79], [-8.17, 1.14, 48.82], [-8.17, 1.14, 45.58], [-7.28, 4.27, 45.57], [-7.28, 4.27, 42.27], [-8.17, 1.14, 42.27], [-8.17, 1.14, 38.97], [-7.28, 4.27, 38.97], [-7.24, 4.26, 35.68], [-8.17, 1.15, 35.68], [-8.29, 1.24, 32.47], [-7.29, 4.34, 32.29], [-4.9, 0.1, 48.79], [-4.01, 3.22, 48.82], [-4.0, 3.22, 45.58], [-4.9, 0.1, 45.57], [-4.9, 0.1, 42.27], [-4.01, 3.22, 42.27], [-4.01, 3.22, 38.97], [-4.9, 0.1, 38.97], [-4.92, 0.09, 35.65], [-4.03, 3.21, 35.53], [-3.97, 3.14, 32.13], [-3.02, 6.22, 32.36], [-0.73, 2.18, 48.79], [0.16, 5.3, 48.82], [0.16, 5.31, 45.58], [-0.74, 2.19, 45.57], [-0.74, 2.18, 42.27], [0.15, 5.31, 42.27], [0.15, 5.31, 38.97], [-0.74, 2.18, 38.97], [-0.76, 2.21, 35.73], [0.18, 5.32, 35.72], [0.15, 5.32, 32.57], [-0.66, 2.21, 32.5]], "relaxed_positions_A": [[-5.36, 3.63, 7.18], [-7.14, 5.0, 7.7], [-7.13, 0.22, 7.82], [-5.36, 1.85, 8.16], [-7.14, 3.19, 8.62], [-7.14, 5.16, 9.8], [-7.13, 0.21, 10.19], [-5.35, 1.8, 10.49], [-7.14, 3.4, 10.79], [-5.35, 4.7, 11.2], [-7.14, 0.43, 12.41], [-5.35, 1.73, 12.86], [-7.14, 3.32, 13.14], [-5.35, 4.9, 13.43], [-7.14, 6.2, 13.87], [-5.35, 1.96, 15.1], [-7.14, 3.26, 15.54], [-5.35, 4.85, 15.83], [-5.35, 0.18, 16.11], [-7.14, 1.48, 16.56], [-7.14, 3.49, 17.78], [-5.35, 4.79, 18.23], [-5.35, 0.13, 18.51], [-7.14, 1.71, 18.8], [-5.35, 3.01, 19.24], [-5.35, 5.02, 20.47], [-5.35, 0.08, 20.92], [-7.14, 1.66, 21.2], [-5.35, 3.24, 21.48], [-7.14, 4.54, 21.93], [-5.35, 0.31, 23.16], [-7.14, 1.6, 23.6], [-5.35, 3.19, 23.89], [-7.14, 4.77, 24.17], [-5.35, 6.07, 24.62], [-7.12, 1.84, 25.86], [-5.35, 3.12, 26.25], [-7.15, 4.74, 26.55], [-7.13, 0.09, 26.92], [-5.3, 1.32, 27.26], [-5.54, 3.35, 28.43], [-7.16, 4.71, 28.8], [-7.1, 0.06, 29.21], [-5.27, 1.52, 29.29], [-7.24, 3.18, 30.08], [-1.79, 3.63, 7.18], [-3.57, 5.0, 7.7], [-3.56, 0.22, 7.82], [-1.79, 1.85, 8.16], [-3.57, 3.19, 8.62], [-3.57, 5.16, 9.8], [-3.57, 0.21, 10.19], [-1.78, 1.8, 10.49], [-3.57, 3.4, 10.79], [-1.78, 4.7, 11.2], [-3.57, 0.43, 12.41], [-1.78, 1.73, 12.86], [-3.57, 3.32, 13.14], [-1.78, 4.9, 13.43], [-3.57, 6.2, 13.87], [-1.78, 1.96, 15.1], [-3.57, 3.26, 15.54], [-1.78, 4.85, 15.83], [-1.78, 0.18, 16.11], [-3.57, 1.48, 16.56], [-3.57, 3.49, 17.78], [-1.78, 4.79, 18.23], [-1.78, 0.13, 18.51], [-3.57, 1.71, 18.8], [-1.78, 3.01, 19.24], [-1.78, 5.02, 20.47], [-1.78, 0.08, 20.92], [-3.57, 1.66, 21.2], [-1.78, 3.24, 21.48], [-3.57, 4.54, 21.93], [-1.78, 0.31, 23.16], [-3.57, 1.6, 23.6], [-1.78, 3.19, 23.89], [-3.57, 4.77, 24.17], [-1.78, 6.07, 24.62], [-3.56, 1.81, 25.82], [-1.76, 3.11, 26.29], [-3.56, 4.69, 26.57], [-1.78, 6.25, 26.86], [-1.84, 1.28, 27.28], [-1.52, 3.25, 28.49], [-3.62, 4.61, 28.89], [-1.83, 6.17, 29.33], [-1.88, 1.41, 29.32], [-3.55, 2.66, 29.18], [-8.93, 3.63, 7.18], [-0.0, 5.0, 7.7], [0.01, 0.22, 7.82], [-8.93, 1.85, 8.16], [-0.0, 3.19, 8.62], [0.0, 5.16, 9.8], [0.0, 0.21, 10.19], [-8.92, 1.8, 10.49], [-0.0, 3.4, 10.79], [-8.92, 4.7, 11.2], [0.0, 0.43, 12.41], [-8.92, 1.73, 12.86], [0.0, 3.32, 13.14], [-8.92, 4.9, 13.43], [0.0, 6.2, 13.87], [-8.92, 1.96, 15.1], [0.0, 3.26, 15.54], [-8.92, 4.85, 15.83], [-8.92, 0.18, 16.11], [0.0, 1.48, 16.56], [0.0, 3.49, 17.78], [-8.92, 4.79, 18.23], [-8.92, 0.13, 18.51], [0.0, 1.71, 18.8], [-8.92, 3.01, 19.24], [-8.92, 5.02, 20.47], [-8.92, 0.08, 20.92], [0.0, 1.66, 21.2], [-8.92, 3.24, 21.48], [0.0, 4.54, 21.93], [-8.92, 0.31, 23.16], [0.0, 1.6, 23.6], [-8.92, 3.19, 23.89], [0.0, 4.77, 24.17], [-8.92, 6.07, 24.62], [-0.02, 1.84, 25.88], [-8.95, 3.13, 26.28], [-0.01, 4.71, 26.57], [-0.01, 0.08, 26.93], [-8.91, 1.35, 27.3], [-8.97, 3.33, 28.5], [0.04, 4.6, 29.03], [-0.0, 0.02, 29.23], [-8.87, 1.52, 29.57], [0.09, 2.8, 30.18], [-7.26, 4.24, 48.87], [-8.15, 1.12, 48.9], [-8.15, 1.12, 45.65], [-7.26, 4.24, 45.65], [-7.26, 4.24, 42.34], [-8.15, 1.12, 42.34], [-8.15, 1.12, 39.04], [-7.26, 4.24, 39.04], [-7.22, 4.23, 35.74], [-8.16, 1.12, 35.77], [-8.25, 1.2, 32.51], [-7.26, 4.29, 32.41], [-4.88, 0.07, 48.87], [-3.98, 3.2, 48.9], [-3.98, 3.2, 45.65], [-4.88, 0.08, 45.65], [-4.88, 0.08, 42.34], [-3.99, 3.2, 42.34], [-3.99, 3.2, 39.04], [-4.88, 0.08, 39.04], [-4.9, 0.06, 35.7], [-4.01, 3.18, 35.65], [-3.97, 3.11, 32.19], [-2.99, 6.19, 32.44], [-0.71, 2.16, 48.87], [0.18, 5.28, 48.9], [0.18, 5.28, 45.65], [-0.72, 2.16, 45.65], [-0.72, 2.16, 42.34], [0.18, 5.28, 42.34], [0.18, 5.28, 39.04], [-0.72, 2.16, 39.04], [-0.75, 2.19, 35.8], [0.19, 5.3, 35.78], [0.17, 5.33, 32.61], [-0.62, 2.2, 32.6]], "largest_force_eV_per_A": 0.017}, "run_times": ["structure search with the learned potential PET-MAD and D3 (171 atoms): 219 s on 16 vCPUs (AMD EPYC).", "r²SCAN+rVV10 potentials and edges of a bulk crystal in our DFT code (5 atoms): 5 s on 16 vCPUs (Intel Xeon).", "HSE06 band edges of a bulk crystal in our DFT code (5 atoms): 19 s on 16 vCPUs (AMD EPYC).", "r²SCAN+rVV10 potentials and edges of a bulk crystal in our DFT code (2 atoms): 7 s on 16 vCPUs (Intel Xeon).", "HSE06 band edges of a bulk crystal in our DFT code (2 atoms): 6 s on 16 vCPUs (AMD EPYC).", "r²SCAN+rVV10 relaxation of a slab in our DFT code, 3 runs (135 to 171 atoms): 3,438 to 12,983 s each on 16 vCPUs (AMD EPYC, Intel Xeon).", "r²SCAN+rVV10 single point of a slab in our DFT code, 2 runs (135 to 171 atoms): 785 to 3,831 s each on 16 vCPUs (Intel Xeon).", "r²SCAN+rVV10 relaxation of a slab in our DFT code (36 atoms): 41 s on 16 vCPUs (Intel Xeon).", "r²SCAN+rVV10 single point of a slab in our DFT code (36 atoms): 34 s on 16 vCPUs (Intel Xeon)."]}